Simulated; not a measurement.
{"subject": "The ideal tensile strength of the Σ7 (321)[-111] symmetric tilt boundary of Al (fcc), with Pb in place of Al", "series": ["Tensile strength of the Σ7 (321)[-111] symmetric tilt boundary of Al (fcc) with guests, at 3.4 atoms per nm²", "Tensile strength of grain boundaries of Al (fcc) with Pb"], "method": "Plane-wave PAW DFT in VASP 6.6.1 (our patched build, which its runs name), at 0 K, without vibrations or spin–orbit coupling. A periodic bicrystal is stretched along its boundaries' normal, with its width held at the bulk's and no shear strain, and its atoms are relaxed at each step. The strength is the highest normal stress on that path. r²SCAN, PBEsol and RPBE each have a path of their own, on their own lattice and with their own random shaking. The cell is too small for a crack or a dislocation to start locally, so this is an ideal strength, far above a real one. The cell has 52 sites, is 4.9 Å across at its narrowest, and has two equivalent boundaries about 14 Å apart. Their starting form was proposed by a search on potentials, relaxed by DFT in our DFT code, and scaled to VASP's lattice. Strains count from that clean cell's height. Each boundary has one Pb atom for every 0.30 nm², started at the site that was lowest for it in a wider cell, though another may be lower at this coverage. Whether so much would gather there isn't tested. A large guest's path starts compressed, and that of a small one on a site may start stretched. The clean boundary is pulled in the same cell, which may be wider than its smallest repeat, and so weaker. The steps are of 3% strain, until the stress has fallen by a fifth, or for three steps after its highest. A bicrystal goes on past such a fall while it has slid more than it has opened, and for up to six steps after its highest while its stress is rising again. Two more, of 1.5% and 0.75%, then start from the highest point so far, and from any earlier peak that it fell a fifth from. Each step's start is shaken by 0.02 Å, and relaxed without symmetry, by an optimiser of ours, to 0.008 eV/Å, or until its stress is 30% under the highest. So a stress that is marked as not fully relaxed shows only where we stopped, and might have fallen to nothing. No test for saddles follows, and the highest point usually lies slightly past an instability. The datasets are Al and Pb_d, the cutoff is 450 eV, and the Gaussian smearing is 0.15 eV. The bicrystal's mesh is 7×9×2. Stresses are corrected for the basis's own (Pulay) stress, which was found from the bulk's energies, and is +0.0 GPa in r²SCAN. The k-points that are listed for the lattice's runs are counted before the crystal's symmetry reduced them. The paths have no spin.", "known_errors": "In our tests, other shaking and a finer k-mesh changed 15 strengths of six boundaries by a median 2%, but one by over 10% (Cu with Bi), and moved Cu's stresses before the peak by up to 9% of its strength, and Al's by about 5%. Merely rerunning an Ir boundary that rearranges changed its strength by up to 12%. Doubling the cell's narrow side lowered the strength of Mo's Σ5 (310) by 11%, and made the Σ3 (111) of Mo and W give way sooner too, but didn't change that of NiAl's Σ5 (310). A second code, our DFT code, with the unstretched cell's height and shear relaxed, gave seven r²SCAN strengths from 5% lower to 0.5% higher. ", "lab_check": "This sort passed its lab check, of the sign of a guest's effect in metals, but with no margin. By the median of two or three boundaries, r²SCAN had the right sign for 36 of 37 pairs of guest and metal that mechanical tests find embrittled, and for 4 of 6 that they find strengthened. Three of those six changes are within 2% of zero, and it wrongly has Th weaken Ir by about 30%. Two more pairs had too few values. Most of the measurements are loose, and the strengths' sizes are unchecked.", "doubts": ["Some of these results are doubtful; see the notes after them."], "the_clean_boundary": {"strain_percent_and_stress_GPa": {"r²SCAN": [[0.0], [6.0], [9.0, 7.1], [12.0, 8.4], [15.0, 9.4], [16.5, 9.4], [17.25, 6.2, "not fully relaxed"], [18.0, 6.5, "not fully relaxed"], [21.0, 6.0, "not fully relaxed"], [24.0, 6.3, "not fully relaxed"]], "PBEsol": [[0.0], [6.0], [9.0, 6.9], [12.0, 8.2], [15.0, 9.0], [18.0, 9.4], [18.75, 9.6], [19.5, 6.3, "not fully relaxed"], [21.0, 6.5, "not fully relaxed"]], "RPBE": [[0.0], [6.0], [9.0, 6.2], [12.0, 7.1], [15.0, 7.9], [15.75, 8.1], [16.5, 7.2], [18.0, 7.5], [21.0, 6.4], [24.0, 6.5], [27.0, 5.5, "not fully relaxed"]]}, "strength_GPa": {"r²SCAN": 9.4, "PBEsol": 9.6, "RPBE": 8.1}, "r²SCAN_at_the_highest_stress": {"mean_sideways_stress_GPa": 6.3, "shear_stress_on_the_plane_GPa": 0.0}, "r²SCAN_structures": {"most_stretched_bond": {"atoms": "Al–Al", "length_A": {"at_0_percent": 2.94, "at_the_highest_stress": 4.41}, "its_nearer_atom_from_a_boundary_A": 0.7}, "roomiest_hole": {"at_0_percent": {"radius_to_the_nearest_nucleus_A": 2.2, "that_atom's_first_distance_from_a_boundary_A": 1}, "at_the_highest_stress": {"radius_to_the_nearest_nucleus_A": 2.4, "that_atom's_first_distance_from_a_boundary_A": 2}, "at_24_percent_not_fully_relaxed": {"radius_to_the_nearest_nucleus_A": 3.4, "that_atom's_first_distance_from_a_boundary_A": 1}}, "largest_sideways_slip_between_neighbours_A": {"at_the_highest_stress": 0.7, "at_24_percent_not_fully_relaxed": 2.2}}}, "the_boundary_with_Pb": {"strain_percent_and_stress_GPa": {"r²SCAN": [[0.0, -2.9], [6.0, 2.2], [9.0, 3.1], [12.0, 5.1], [15.0, 6.3], [15.75, 4.6], [16.5], [18.0, 5.1], [21.0, 5.3], [24.0, 4.4, "not fully relaxed"]], "PBEsol": [[0.0, -2.0], [1.4], [6.0], [9.0, 4.4], [12.0], [15.0, 6.7], [18.0, 7.5], [19.5, 7.6], [20.25, 4.9, "not fully relaxed"], [21.0, 5.0, "not fully relaxed"]], "RPBE": [[0.0, -2.1], [0.5], [6.0, 2.0], [9.0, 2.8], [12.0, 4.4], [15.0], [15.75, 5.6], [16.5, 4.2], [18.0, 4.6], [21.0, 3.6, "not fully relaxed"], [24.0, "not fully relaxed"]]}, "last_stress_before_it_first_gave_way_GPa": {"r²SCAN": 2.2}, "strength_GPa": {"r²SCAN": 6.3, "PBEsol": 7.6, "RPBE": 5.6}, "r²SCAN_at_the_highest_stress": {"mean_sideways_stress_GPa": 4.2, "shear_stress_on_the_plane_GPa": 0.0}, "r²SCAN_structures": {"most_stretched_bond": {"atoms": "Al–Al", "length_A": {"at_0_percent": 3.09, "at_the_highest_stress": 5.26}, "its_nearer_atom_from_a_boundary_A": 0.6}, "roomiest_hole": {"at_0_percent": {"radius_to_the_nearest_nucleus_A": 2.2, "that_atom's_first_distance_from_a_boundary_A": 1}, "at_the_highest_stress": {"radius_to_the_nearest_nucleus_A": 2.5, "that_atom's_first_distance_from_a_boundary_A": 1}, "at_24_percent_not_fully_relaxed": {"radius_to_the_nearest_nucleus_A": 3.2, "that_atom's_first_distance_from_a_boundary_A": 1}}, "largest_sideways_slip_between_neighbours_A": {"at_the_highest_stress": 1.9, "at_24_percent_not_fully_relaxed": 2.5}}}, "result": {"strength_GPa": {"r²SCAN": 6.3, "PBEsol": 7.6, "RPBE": 5.6}, "change_from_the_clean_boundary_percent": {"r²SCAN": -32.8, "PBEsol": -20.8, "RPBE": -30.7}, "agreement": "The methods span 26% of the highest strength. In r²SCAN, PBEsol and RPBE it's weaker than the clean boundary. In r²SCAN, PBEsol and RPBE a boundary rearranged before its highest stress, so that comparison is less sure."}, "structure": {"about": "The bicrystal at its highest stress, relaxed in r²SCAN, in Cartesian Å. Its boundaries began near 0.5 and 0.0 of its height.", "cell": [[4.606, 4.308, 0.0], [-2.303, 4.308, 0.0], [0.0, 0.0, 32.886]], "atoms": ["Al 1.72 4.96 0.38", "Al 1.82 2.23 -0.21", "Al 2.78 3.97 2.76", "Al 0.51 5.52 3.28", "Al 0.51 2.75 3.96", "Al -1.80 4.29 4.36", "Al 2.80 5.83 4.99", "Al 2.82 3.06 5.61", "Al 0.49 4.60 6.15", "Al 0.49 1.81 6.71", "Al -1.81 3.37 7.26", "Al 2.79 4.90 7.83", "Al 0.48 6.43 8.40", "Al 0.48 3.65 8.96", "Al 0.48 0.88 9.52", "Al -1.83 2.42 10.09", "Al 2.78 3.96 10.63", "Al 0.47 5.50 11.22", "Al 0.46 2.71 11.78", "Al -1.84 4.25 12.36", "Al 2.77 5.78 12.91", "Al 2.75 3.01 13.47", "Al 0.46 4.56 14.04", "Al 0.41 1.80 14.63", "Al -1.89 3.33 15.15", "Al 0.58 3.67 16.82", "Al 0.48 6.40 16.23", "Al -0.47 4.66 19.20", "Al 1.80 3.10 19.73", "Al 1.80 5.88 20.40", "Al 4.11 4.34 20.80", "Al -0.49 2.80 21.44", "Al -0.51 5.57 22.06", "Al 1.82 4.03 22.60", "Al 1.82 6.81 23.15", "Al 4.12 5.26 23.71", "Al -0.48 3.73 24.27", "Al 1.82 2.20 24.85", "Al 1.82 4.97 25.41", "Al 1.82 7.75 25.96", "Al 4.13 6.21 26.53", "Al -0.47 4.67 27.08", "Al 1.83 3.13 27.67", "Al 1.84 5.92 28.22", "Al 4.14 4.38 28.80", "Al -0.47 2.85 29.35", "Al -0.45 5.61 29.91", "Al 1.84 4.06 30.48", "Al 1.89 6.83 31.07", "Al 4.19 5.30 31.59", "Pb 3.45 5.23 17.48", "Pb -1.18 3.43 1.04"]}, "notes_on_the_results": {"doubts": ["In r²SCAN, the boundary with Pb gave way in part before its highest stress, so that is a rearranged structure's, and may depend much on the steps and the shaking.", "In PBEsol and RPBE, the boundary with Pb left its starting form before its highest stress, as neighbours slid by over 1 Å, so that is a rearranged structure's."]}, "run_times": ["r²SCAN stresses of the perfect crystal, for its lattice, in VASP (1 atoms): 55 s on 16 vCPUs (AMD EPYC).", "PBEsol stresses of the perfect crystal, for its lattice, in VASP (1 atoms): 21 s on 16 vCPUs (AMD EPYC).", "RPBE stresses of the perfect crystal, for its lattice, in VASP (1 atoms): 25 s on 16 vCPUs (Intel Xeon).", "r²SCAN relaxation in VASP, 22 runs (52 atoms): 1,430 to 6,235 s each on 32 vCPUs (AMD EPYC, Intel Xeon).", "PBEsol relaxation in VASP, 20 runs (52 atoms): 570 to 7,846 s each on 32 vCPUs (AMD EPYC, Intel Xeon).", "RPBE relaxation in VASP, 23 runs (52 atoms): 629 to 3,402 s each on 32 vCPUs (AMD EPYC, Intel Xeon)."]}